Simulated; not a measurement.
{"series": "LaSi2 (ThSi2 type) with any excess held in solution", "what_changes": "the composition", "about": "These values are gathered from the members' own records, and the series may have further members that aren't given here. A pair of members is compared in the methods that have both. The methods disagree on it if two put it in opposite orders, each by more than any stated margin, and it's otherwise too close to tell if one is within that margin. Signs are counted likewise. A percentage is null where the mean size is within the margin. Agreement between methods doesn't show that they're right.", "quantities": [{"quantity": "the activation energy for carrying La through the bulk, in the direction where it's least, in eV", "methods_and_checks": ["Plane-wave DFT, on the structures of each member's meta-GGA, which began from a learned potential's search. PBEsol and RPBE are single points. An activation energy is the slope of the net transport's Arrhenius plot at 300 °C, with dilute defects in equilibrium, and includes their formation. In a compound a tracer's can be lower. This method missed its lab check. The main method differed from the measured values of 12 energies of vacancies' formation and migration by 12% on average; 5 elements' activation energies of self-diffusion by 3% on average; 5 elements' diffusion coefficients at high temperatures by a factor of 6.9 on average (all too low); 7 tracers' activation energies in compounds by 27% on average (5 too high); and 4 tracers' diffusion coefficients in compounds by a factor of 110 on average (all too low). Those are in Al, Co, Cu, Mo, MoSi2, Ni2Si, Ni3Al, NiAl, TiAl and W, and we found no firm value for Ru, Rh or Ir. Only the compounds' tracers were outside our limits. Compounds were taken as exactly stoichiometric, though a slight excess of one element can move their energies by more than these misses."], "members": [{"member": "0.2 at.% more Si", "note": "It leaves out the Si antisite with a vacancy, which could be faster. For the divacancy: The potential's search left paths untried or unsettled that might be lower.", "r²SCAN": 2.97, "PBEsol": 3.5, "RPBE": 2.78}, {"member": "stoichiometric", "note": "It leaves out the Si antisite with a vacancy, which could be faster. For the divacancy: The potential's search left paths untried or unsettled that might be lower.", "r²SCAN": 3.35, "PBEsol": 3.87, "RPBE": 3.16}, {"member": "0.2 at.% more La", "note": "It leaves out the Si antisite with a vacancy, which could be faster. For the divacancy: The potential's search left paths untried or unsettled that might be lower.", "r²SCAN": 4.11, "PBEsol": 3.12, "RPBE": 3.88}], "agreement": {"margin": 0.05, "all methods": {"on_each_member's_sign": {"agree": 3, "disagree": 0}, "on_each_pair's_order": {"agree": 1, "disagree": 2}}, "PBEsol against r²SCAN": {"on_each_member's_sign": {"agree": 3, "disagree": 0}, "on_each_pair's_order": {"agree": 1, "disagree": 2}, "mean_difference": 0.02, "mean_absolute_difference_as_percent_of_the_mean_size": 19.6, "mean_absolute_difference_in_changes_between_members_as_percent_of_their_mean_size": 133.3}, "RPBE against r²SCAN": {"on_each_member's_sign": {"agree": 3, "disagree": 0}, "on_each_pair's_order": {"agree": 3, "disagree": 0}, "mean_difference": -0.203, "mean_absolute_difference_as_percent_of_the_mean_size": 5.8, "mean_absolute_difference_in_changes_between_members_as_percent_of_their_mean_size": 3.5}}}, {"quantity": "the activation energy for carrying Si through the bulk, in the direction where it's least, in eV", "methods_and_checks": ["Plane-wave DFT, on the structures of each member's meta-GGA, which began from a learned potential's search. PBEsol and RPBE are single points. An activation energy is the slope of the net transport's Arrhenius plot at 300 °C, with dilute defects in equilibrium, and includes their formation. In a compound a tracer's can be lower. This method missed its lab check. The main method differed from the measured values of 12 energies of vacancies' formation and migration by 12% on average; 5 elements' activation energies of self-diffusion by 3% on average; 5 elements' diffusion coefficients at high temperatures by a factor of 6.9 on average (all too low); 7 tracers' activation energies in compounds by 27% on average (5 too high); and 4 tracers' diffusion coefficients in compounds by a factor of 110 on average (all too low). Those are in Al, Co, Cu, Mo, MoSi2, Ni2Si, Ni3Al, NiAl, TiAl and W, and we found no firm value for Ru, Rh or Ir. Only the compounds' tracers were outside our limits. Compounds were taken as exactly stoichiometric, though a slight excess of one element can move their energies by more than these misses."], "members": [{"member": "0.2 at.% more Si", "note": "It leaves out the Si antisite with a vacancy, which could be faster. For the divacancy: The potential's search left paths untried or unsettled that might be lower.", "r²SCAN": 1.73, "PBEsol": 1.73, "RPBE": 1.52}, {"member": "stoichiometric", "note": "It leaves out the Si antisite with a vacancy, which could be faster. For the divacancy: The potential's search left paths untried or unsettled that might be lower.", "r²SCAN": 1.35, "PBEsol": 1.34, "RPBE": 1.14}, {"member": "0.2 at.% more La", "note": "It leaves out the Si antisite with a vacancy, which could be faster. For the divacancy: The potential's search left paths untried or unsettled that might be lower.", "r²SCAN": 0.6, "PBEsol": 0.31, "RPBE": 0.42}], "agreement": {"margin": 0.05, "all methods": {"on_each_member's_sign": {"agree": 3, "disagree": 0}, "on_each_pair's_order": {"agree": 3, "disagree": 0}}, "PBEsol against r²SCAN": {"on_each_member's_sign": {"agree": 3, "disagree": 0}, "on_each_pair's_order": {"agree": 3, "disagree": 0}, "mean_difference": -0.1, "mean_absolute_difference_as_percent_of_the_mean_size": 8.2, "mean_absolute_difference_in_changes_between_members_as_percent_of_their_mean_size": 25.7}, "RPBE against r²SCAN": {"on_each_member's_sign": {"agree": 3, "disagree": 0}, "on_each_pair's_order": {"agree": 3, "disagree": 0}, "mean_difference": -0.2, "mean_absolute_difference_as_percent_of_the_mean_size": 16.3, "mean_absolute_difference_in_changes_between_members_as_percent_of_their_mean_size": 2.7}}}, {"quantity": "the activation energy for carrying whole formula units through the bulk, in the direction where it's least, in eV", "methods_and_checks": ["Plane-wave DFT, on the structures of each member's meta-GGA, which began from a learned potential's search. PBEsol and RPBE are single points. An activation energy is the slope of the net transport's Arrhenius plot at 300 °C, with dilute defects in equilibrium, and includes their formation. In a compound a tracer's can be lower. This method missed its lab check. The main method differed from the measured values of 12 energies of vacancies' formation and migration by 12% on average; 5 elements' activation energies of self-diffusion by 3% on average; 5 elements' diffusion coefficients at high temperatures by a factor of 6.9 on average (all too low); 7 tracers' activation energies in compounds by 27% on average (5 too high); and 4 tracers' diffusion coefficients in compounds by a factor of 110 on average (all too low). Those are in Al, Co, Cu, Mo, MoSi2, Ni2Si, Ni3Al, NiAl, TiAl and W, and we found no firm value for Ru, Rh or Ir. Only the compounds' tracers were outside our limits. Compounds were taken as exactly stoichiometric, though a slight excess of one element can move their energies by more than these misses."], "members": [{"member": "0.2 at.% more Si", "note": "It leaves out the Si antisite with a vacancy, which could be faster. For the divacancy: The potential's search left paths untried or unsettled that might be lower.", "r²SCAN": 2.97, "PBEsol": 3.5, "RPBE": 2.78}, {"member": "stoichiometric", "note": "It leaves out the Si antisite with a vacancy, which could be faster. For the divacancy: The potential's search left paths untried or unsettled that might be lower.", "r²SCAN": 3.35, "PBEsol": 3.87, "RPBE": 3.16}, {"member": "0.2 at.% more La", "note": "It leaves out the Si antisite with a vacancy, which could be faster. For the divacancy: The potential's search left paths untried or unsettled that might be lower.", "r²SCAN": 4.11, "PBEsol": 3.12, "RPBE": 3.88}], "agreement": {"margin": 0.05, "all methods": {"on_each_member's_sign": {"agree": 3, "disagree": 0}, "on_each_pair's_order": {"agree": 1, "disagree": 2}}, "PBEsol against r²SCAN": {"on_each_member's_sign": {"agree": 3, "disagree": 0}, "on_each_pair's_order": {"agree": 1, "disagree": 2}, "mean_difference": 0.02, "mean_absolute_difference_as_percent_of_the_mean_size": 19.6, "mean_absolute_difference_in_changes_between_members_as_percent_of_their_mean_size": 133.3}, "RPBE against r²SCAN": {"on_each_member's_sign": {"agree": 3, "disagree": 0}, "on_each_pair's_order": {"agree": 3, "disagree": 0}, "mean_difference": -0.203, "mean_absolute_difference_as_percent_of_the_mean_size": 5.8, "mean_absolute_difference_in_changes_between_members_as_percent_of_their_mean_size": 3.5}}}]}